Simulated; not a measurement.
{"property": "nucleation of a metal on a surface: a small cluster, flat against heaped", "metal": "Mg", "atoms": 4, "substrate": "Ag(111)", "series": ["Mg clusters on Ag(111), by the number of atoms", "Clusters of 4 atoms on Ag(111), by the metal", "Clusters of 4 Mg atoms, by the substrate"], "slab": "The slab was cut from the bulk crystal, and its lowest 32 atoms are held. Its cell has 64 atoms.", "method": "Plane-wave PAW DFT, with a dipole correction, a 3×3 k-mesh and 0.15 eV of Gaussian smearing, from which the energies are extrapolated to none. r²SCAN+rVV10 (cutoff 450 eV) chose the structures. RPBE (420 eV) and PBEsol (420 eV) relaxed those again wherever they give a value, with no wider search. Each of these has its own lattice constant. In the DFT code each final energy had a search for lower electronic states with collinear spins, which doesn't try every magnetic order. There is no spin–orbit, zero-point or thermal term, and no vibrations were calculated. The free atom is in each method's lowest state, which needn't be the real atom's.", "search": "The learned potentials PET-MAD-S v1.6.0 and PET-OMat-S v1.0.0 (with D3) relaxed 240 random, grown and altered starts, and any that split or came within 4.3 Å of its periodic image was dropped. r²SCAN+rVV10 at 450 eV on a 2×2 k-mesh shifted off Γ began to relax 12 of their low structures, and went on with 6, of which 4 had the full settings. A potential also chose some of the relaxations' steps, but every structure here ends on DFT's own forces (at most 0.06 eV/Å, or 0.08 in the other relaxed methods).", "definitions": "A cluster is heaped if an atom sits on top of others, or stands over 1.2 Å above one and clearly further from the slab, so an upright one counts. Any other is called flat, and can be tilted, puckered or even three-dimensional. Either may be a saddle. One under which a bond of the slab has parted counts apart, as reacted. Reactions, alloying and defects weren't searched for. But for their difference, the energies are of the lower of flat and heaped, and a positive binding is a gain.", "known_errors": "This method missed our own marks against measurements. In r²SCAN+rVV10, dimers' binding on metals had a median error of 47% (0.09 eV; always guessing the measured median gives 34%), too strong in 6 of 14, with the right sign in 10 of 11 changes over 0.1 eV. Lone atoms' binding, nearly all on metals, had a median error of 26% (0.53 eV; always guessing the measured median gives 15%), too strong in 21 of 26, with the right sign in 48 of 62 changes over 0.1 eV. Whether the flat cluster of six is the lower gave the observed wetting in 50 of 59 pairs, and wrongly said 'wets' in 9 and 'does not wet' in 0, while guessing that metals alone are wetted gets 50. No nitride, silica or passivated face was among these. A search of twice the effort from another seed, on 25 random pairs of this sort, ended over 0.1 eV lower for 8 of 129 structures and as much higher for 1 (by at most 1.2 eV, or 11% of that one's binding against free atoms). It found 6 forms that the first hadn't, and missed 3. With a denser mesh (and a metal one layer thicker) or a wider sheet, the binding per atom of 12 clusters of four against free atoms moved by at most 0.09 eV (2%). Heaped less flat moved by at most 0.11 eV (10% of its mean size), but for one case whose new search missed the lowest heap, by 2.0 eV.", "energies_eV": {"heaped less flat, for the whole cluster (positive if flat is lower)": {"r²SCAN+rVV10": 0.81, "RPBE": 0.5, "PBEsol": 0.79}, "binding per atom, against lone adatoms": {"r²SCAN+rVV10": 0.14, "RPBE": 0.18, "PBEsol": 0.04}, "binding of the last atom, against a lone adatom": {"r²SCAN+rVV10": 0.15, "RPBE": 0.21, "PBEsol": 0.02}, "energy per atom over the bulk metal": {"r²SCAN+rVV10": 0.14, "RPBE": 0.26, "PBEsol": 0.05}, "binding per atom, against free atoms": {"r²SCAN+rVV10": 1.68, "RPBE": 1.07, "PBEsol": 1.67}, "binding against two clusters, of 2 and 2 atoms": {"r²SCAN+rVV10": 0.41, "RPBE": 0.44, "PBEsol": 0.3}}, "agreement_on_the_sign": {"heaped less flat, for the whole cluster (positive if flat is lower)": "all 3 methods agree", "binding per atom, against lone adatoms": "too close to tell, as a value is within 0.04 eV of zero"}, "structures_in_r²SCAN+rVV10": {"surface_cell_ang": [[11.53, 0.0], [5.77, 9.99]], "flat": {"shape": "planar", "raised_atoms": 0, "distances_between_neighbours_ang": [3.09, 3.11, 3.11, 3.17, 3.17], "each_atom's_nearest_in_the_slab_ang": ["Ag 2.70, Ag 2.71, Ag 2.85", "Ag 2.76, Ag 2.77, Ag 2.87", "Ag 2.66, Ag 2.79, Ag 2.81", "Ag 2.76, Ag 2.76, Ag 2.88"], "heights_over_the_clean_slab's_highest_atom_but_H_ang": [2.15, 2.24, 2.15, 2.24], "largest_move_of_a_slab_atom_but_H_ang": 0.08, "bader_charge_e": 3.54, "atoms'_Hirshfeld_moments_muB": [0.0, 0.0, 0.0, 0.0], "moment_of_the_cell_muB": 0.0, "work_function_eV": 3.58, "binding_within_the_cluster_lifted_off_and_frozen_eV": 0.88, "binding_of_that_frozen_cluster_to_the_slab_eV": 5.82, "distance_to_its_periodic_image_ang": 7.3, "atoms_from_its_middle_ang": ["Mg 0.02 -2.75 -0.04", "Mg -1.54 0.01 0.04", "Mg -0.02 2.71 -0.04", "Mg 1.54 0.03 0.04"], "nearest_slab_atoms_ang": ["Ag 0.00 4.20 -2.24", "Ag 1.49 -3.39 -2.21", "Ag -1.48 -3.39 -2.21", "Ag -2.90 -0.86 -2.19", "Ag 2.90 -0.86 -2.19", "Ag 1.47 1.67 -2.18", "Ag -1.48 1.66 -2.18", "Ag 0.00 -0.89 -2.21"]}, "heaped": {"shape": "three-dimensional", "raised_atoms": 1, "distances_between_neighbours_ang": [3.01, 3.01, 3.01, 3.26, 3.26, 3.26], "each_atom's_nearest_in_the_slab_ang": ["Ag 2.69, Ag 2.82, Ag 2.82", "Ag 2.69, Ag 2.82, Ag 2.82", "Ag 2.69, Ag 2.81, Ag 2.82", "Ag 4.83"], "heights_over_the_clean_slab's_highest_atom_but_H_ang": [2.19, 2.19, 2.19, 4.54], "largest_move_of_a_slab_atom_but_H_ang": 0.06, "bader_charge_e": 2.52, "atoms'_Hirshfeld_moments_muB": [0.0, 0.0, 0.0, 0.0], "moment_of_the_cell_muB": 0.0, "work_function_eV": 3.52, "binding_within_the_cluster_lifted_off_and_frozen_eV": 1.68, "binding_of_that_frozen_cluster_to_the_slab_eV": 4.21, "distance_to_its_periodic_image_ang": 8.3, "atoms_from_its_middle_ang": ["Mg -1.63 -0.95 -0.59", "Mg -0.01 1.88 -0.59", "Mg 1.64 -0.93 -0.59", "Mg 0.00 0.00 1.76"], "nearest_slab_atoms_ang": ["Ag 2.92 -1.69 -2.82", "Ag 0.00 3.37 -2.82", "Ag -2.92 -1.69 -2.82", "Ag 1.47 0.85 -2.76", "Ag -1.46 0.84 -2.76", "Ag 0.00 -1.69 -2.76"]}}, "lone_adatom": {"binding_against_the_free_atom_eV": {"r²SCAN+rVV10": 1.53, "RPBE": 0.89, "PBEsol": 1.62}, "in_r²SCAN+rVV10": {"each_atom's_nearest_in_the_slab_ang": ["Ag 2.71, Ag 2.71, Ag 2.71"], "heights_over_the_clean_slab's_highest_atom_but_H_ang": [2.08], "largest_move_of_a_slab_atom_but_H_ang": 0.04, "bader_charge_e": 0.98, "atoms'_Hirshfeld_moments_muB": [0.0], "moment_of_the_cell_muB": 0.0, "work_function_eV": 3.85}}, "free_atom's_unpaired_electrons": {"r²SCAN+rVV10": 0.0, "RPBE": 0.0, "PBEsol": 0.0}, "bulk_metal_cohesive_energy_eV": {"r²SCAN+rVV10": 1.82, "RPBE": 1.33, "PBEsol": 1.72}, "clean_slab_in_r²SCAN+rVV10": {"work_function_eV": 4.53}, "other_runs": "Those of the lone adatom, the clean slab and the other references are in this pair's record of two atoms, and each smaller cluster's in its own.", "run_times": ["search for a cluster's structures on the learned potential PET-MAD-S v1.6.0 (68 atoms): 321 s on 8 vCPUs (AMD EPYC).", "search for a cluster's structures on the learned potential PET-OMat-S v1.0.0 (68 atoms): 314 s on 8 vCPUs (AMD EPYC).", "r²SCAN+rVV10 points of a first look at a cluster (first steps chosen on PET-MAD-S v1.6.0, corrected to them), in the DFT code, 6 runs (68 atoms): 17 to 27 s each on one H100.", "r²SCAN+rVV10 points of a first look at a cluster (first steps chosen on PET-OMat-S v1.0.0, corrected to them), in the DFT code, 6 runs (68 atoms): 16 to 20 s each on one H100.", "r²SCAN+rVV10 points that relax a cluster, with the search for lower states (first steps chosen on PET-MAD-S v1.6.0, corrected to them), in the DFT code, 4 runs (68 atoms): 38 to 49 s each on one H100.", "RPBE points that relax a cluster, with the search for lower states (first steps chosen on PET-MAD-S v1.6.0, corrected to them), in the DFT code, 2 runs (68 atoms): 26 to 27 s each on one H100.", "PBEsol points that relax a cluster, with the search for lower states (first steps chosen on PET-MAD-S v1.6.0, corrected to them), in the DFT code, 2 runs (68 atoms): 27 to 35 s each on one H100.", "r²SCAN+rVV10 single points of a cluster lifted off its slab, with the search for lower states, in the DFT code, 2 runs (4 atoms): 9 s each on one H100."]}